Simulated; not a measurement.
{"series": "A film of wurtzite AlN (0001), 8 cation planes thick, at the polar bulk's lattice, between Ni-ended NiSi₂(001) electrodes, polarised upwards, with one N vacancy", "what_changes": "the defect's depth, from the bottom", "about": "These values are gathered from the members' own records, and the series may have further members that aren't given here. A pair of members is compared in the methods that have both. The methods disagree on it if two put it in opposite orders, each by more than any stated margin, and it's otherwise too close to tell if one is within that margin. Signs are counted likewise. A percentage is null where the mean size is within the margin. Agreement between methods doesn't show that they're right.", "quantities": [{"quantity": "the energy to make the defect, in eV, against half of N₂", "methods_and_checks": ["Each is a shorted, periodic stack at 0 K, relaxed in r²SCAN+rVV10 in VASP from one domain, with interfaces that the learned potential PET-MAD proposed. The other methods are single points on that structure. The electrodes are strained onto the film, by amounts and in cells that can differ between members. An alloy is one ordered arrangement. A stack with an electrode of pure Fe, Co or Ni has collinear spin, and any other has no spin, even if it's magnetic. A defect can trade electrons with the electrodes, and a charged one is then a sheet of charge, which can cost more than a dilute one would. These energies have no measured values to be checked against. Faces of nearly the same energy can have very different barriers, and the search can miss a lower one. Between HfO₂, Hf₀.₅Zr₀.₅O₂ and ZrO₂ on one electrode, beyond the usual shift between those films, 30% of the barriers differed by over 0.25 eV (14% of their mean), and the worst by 2.5 eV, which can reverse the change on switching. So such a difference may come from the face that was found, and not from the film or electrode."], "members": [{"member": "in the outermost layer at the bottom face", "note": "There is one in 75 Å², and the emptied site is -0.6 Å above the bottom cation plane. It has doubts on a distorted electrode.", "r²SCAN+rVV10": 3.26, "PBEsol": 2.75, "LDA": 3.16, "RPBE": 2.28}, {"member": "in the outermost layer at the top face", "note": "There is one in 75 Å², and the emptied site is 16.9 Å above the bottom cation plane. It has doubts on a distorted electrode.", "r²SCAN+rVV10": 3.6, "PBEsol": 3.17, "LDA": 3.61, "RPBE": 2.58}], "agreement": {"margin": 0.05, "all methods": {"on_each_member's_sign": {"agree": 2, "disagree": 0}, "on_each_pair's_order": {"agree": 1, "disagree": 0}}, "PBEsol against r²SCAN+rVV10": {"on_each_member's_sign": {"agree": 2, "disagree": 0}, "on_each_pair's_order": {"agree": 1, "disagree": 0}, "mean_difference": -0.47, "mean_absolute_difference_as_percent_of_the_mean_size": 13.7, "mean_absolute_difference_in_changes_between_members_as_percent_of_their_mean_size": 23.5}, "LDA against r²SCAN+rVV10": {"on_each_member's_sign": {"agree": 2, "disagree": 0}, "on_each_pair's_order": {"agree": 1, "disagree": 0}, "mean_difference": -0.045, "mean_absolute_difference_as_percent_of_the_mean_size": 1.6, "mean_absolute_difference_in_changes_between_members_as_percent_of_their_mean_size": 32.4}, "RPBE against r²SCAN+rVV10": {"on_each_member's_sign": {"agree": 2, "disagree": 0}, "on_each_pair's_order": {"agree": 1, "disagree": 0}, "mean_difference": -1.0, "mean_absolute_difference_as_percent_of_the_mean_size": 29.2, "mean_absolute_difference_in_changes_between_members_as_percent_of_their_mean_size": 11.8}}}]}